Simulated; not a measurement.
{"formula": "In4SiS4", "space_group": "Cc", "property": "Seebeck coefficient against doping and temperature", "of": {"carriers": "holes"}, "method": {"name": "Boltzmann equation at a constant relaxation time, on HSE06's bands with spin–orbit coupling, as our own script fitted them to its levels and r²SCAN's", "program": "The DFT code and BoltzTraP2 26.3.1", "known_error": "In our tests on 16 doped crystals with gaps under 1 eV in r²SCAN, it missed 66 measured coefficients by 20 μV/K in the median, and nine in ten by under 70. Our checks add no k-points between the lines that a note describes, so a value can occasionally be off by several times what they show, above all where many bands cross near an edge, as in a supercell."}, "notes": ["Each mass is that of one parabolic band with as many holes and the same conductivity or Seebeck coefficient. Those are of the holes alone, and count the undoped crystal's own among them.", "The values without an axis are for grains of all orientations side by side. In so low a symmetry the axes are the conductivity's principal ones, which are found anew at each doping and temperature.", "While one sign of carrier conducts, the coefficient depends on how the relaxation time changes with energy, and not on its length. The second set of values has scattering in proportion to the density of states, which in doped crystals missed measurements by more, nearly always falling short, and sometimes had the wrong sign.", "The highest power factor is sought among the dopings of 10¹⁷ to 10²¹ per cm³ that give the coefficient the carriers' own sign, and leave the Fermi level within 0.5 eV of the gap.", "Doping only moves the Fermi level in the static crystal's bands, which is crude at 10²¹ per cm³. Phonon drag and polarons are left out, and whether the crystal can be so doped or so heated isn't calculated."], "caution": "Some of these results are doubtful; see the notes after them.", "structure": {"cell": {"a": 13.619, "b": 10.829, "c": 6.843, "beta": 115.15}, "sites": [["In", "4a", 0, 0.1101, 0], ["In", "4a", 0.1755, 0.3877, 0.2787], ["In", "4a", 0.0449, 0.3902, 0.5886], ["In", "4a", 0.2329, 0.1072, 0.4587], ["Si", "4a", 0.3114, 0.2576, 0.9741], ["S", "4a", 0.1522, 0.19, 0.7898], ["S", "4a", 0.3097, 0.4426, 0.0816], ["S", "4a", 0.4018, 0.2462, 0.7841], ["S", "4a", 0.3974, 0.1483, 0.2538]], "relaxed_in": "r²SCAN+rVV10", "starting_structure": "a guess, made by putting other elements into another crystal's structure, and relaxing or resizing it with learned potentials"}, "values": {"net_doping_per_cm3": [1e+18, 1e+19, 1e+20, 1e+21], "seebeck_coefficient_microvolt_per_K": {"300 K": [536, 340, 156, 35], "600 K": [616, 418, 224, 64], "900 K": [634, 462, 266, 89]}, "seebeck_coefficient_with_scattering_by_density_of_states_microvolt_per_K": {"300 K": [465, 274, 120, -6], "600 K": [567, 370, 181, 27], "900 K": [599, 418, 223, 57]}, "seebeck_coefficient_by_axis_microvolt_per_K": {"best conducting": {"300 K": [543, 347, 161, 33], "600 K": [620, 422, 227, 60], "900 K": [647, 463, 266, 83]}, "second": {"300 K": [523, 327, 145, 29], "600 K": [601, 403, 209, 63], "900 K": [607, 448, 253, 94]}, "third": {"300 K": [536, 339, 154, 64], "600 K": [635, 438, 247, 97], "900 K": [611, 498, 304, 116]}}, "conductivity_over_relaxation_time_1e18_per_ohm_m_s": {"300 K": [0.045, 0.45, 4.2, 27], "600 K": [0.038, 0.38, 3.7, 25], "900 K": [0.033, 0.32, 3.1, 23]}, "conductivity_over_relaxation_time_by_axis_1e18_per_ohm_m_s": {"best conducting": {"300 K": [0.085, 0.85, 8.3, 57], "600 K": [0.075, 0.75, 7.3, 52], "900 K": [0.066, 0.64, 6.2, 46]}, "second": {"300 K": [0.04, 0.4, 3.6, 18], "600 K": [0.031, 0.3, 2.8, 17], "900 K": [0.025, 0.24, 2.3, 16]}, "third": {"300 K": [0.0096, 0.095, 0.87, 6.8], "600 K": [0.0085, 0.085, 0.82, 7.4], "900 K": [0.0088, 0.083, 0.81, 7.4]}}, "undoped_seebeck_coefficient_microvolt_per_K": {"600 K": 131, "900 K": 78}, "undoped_seebeck_coefficient_with_scattering_by_density_of_states_microvolt_per_K": {"600 K": 360, "900 K": 242}, "undoped_seebeck_coefficient_by_axis_microvolt_per_K": {"best conducting": {"600 K": 496, "900 K": 352}, "second": {"600 K": -285, "900 K": -235}, "third": {"600 K": -217, "900 K": -170}}, "undoped_conductivity_over_relaxation_time_1e18_per_ohm_m_s": {"600 K": 0.0001, "900 K": 0.0081}, "undoped_conductivity_over_relaxation_time_by_axis_1e18_per_ohm_m_s": {"best conducting": {"600 K": 0.00016, "900 K": 0.013}, "second": {"600 K": 0.0001, "900 K": 0.0082}, "third": {"600 K": 4.6e-05, "900 K": 0.0036}}, "undoped_carriers_of_each_sign_per_cm3": {"600 K": 1500000000000000.0, "900 K": 1.4e+17}, "fermi_level_below_the_valence_band_top_eV": {"300 K": [-0.09, -0.03, 0.05, 0.24], "600 K": [-0.25, -0.12, 0.01, 0.22], "900 K": [-0.42, -0.24, -0.06, 0.2]}, "conductivity_mass_in_electron_masses": {"300 K": [0.63, 0.63, 0.66, 1.0], "600 K": [0.74, 0.74, 0.77, 1.1], "900 K": [0.87, 0.88, 0.9, 1.2]}, "seebeck_mass_in_electron_masses": {"300 K": [1.4, 1.4, 1.4, 1.2], "600 K": [1.3, 1.3, 1.3, 1.1], "900 K": [1.2, 1.2, 1.2, 1.0]}, "highest_power_factor_over_relaxation_time_1e10_W_per_m_K2_s": {"300 K": 10, "600 K": 20, "900 K": 27}, "doping_at_that_power_factor_per_cm3": {"300 K": 1e+20, "600 K": 2e+20, "900 K": 3e+20}, "seebeck_coefficient_at_that_power_factor_microvolt_per_K": {"300 K": 159, "600 K": 171, "900 K": 175}, "gap_of_these_bands_eV": 1.18}, "ground_state": {"method": "r²SCAN+rVV10", "program": "dft", "energy_above_hull_meV_per_atom": 93, "magnetic_order": "none"}, "notes_on_the_results": {"notes": ["The bands are r²SCAN's, corrected by a fit to HSE06's own levels at 36 k-points. Near the edges the fit misses a point that is left out of it by about 4 meV, on average.", "The bands have a gap of 1.18 eV, against a gap of 0.98 eV in r²SCAN with spin–orbit coupling.", "Within 0.3 eV of their top, the valence bands have maxima at a point near k = (0, 0.42, 0) (2 valleys, in one spin–orbit branch) and at a point near k = (0, 0.42, 0) (2 valleys, in one spin–orbit branch, 0.02 eV lower). Here k is in the reciprocal axes of the conventional cell. Valleys with a barrier of under 15 meV between them count as one. Where the coupling parts the spins, a valley that is named for a point may lie beside it. Where two bands cross, the interpolation can make the crossing look like a valley.", "The sums count the calculated bands' states within 1.2 eV of the band edges, with BoltzTraP2's limit on the Fermi function's argument (fd._FD_XMAX) set to 60. For the second set, our script finds the mean squared velocity at each energy in bins of 0.005 meV, on up to eight randomly shifted k-meshes.", "BoltzTraP2 interpolated the bands from 1,153 k-points that symmetry leaves distinct, and misses further points near the edges by about 1 meV. The crystal's lattice planes lie up to 8.1 Å apart, so each k-point near a band edge was put on a line of 16 across the zone, at right angles to those planes. As a check, the sums were repeated with lines of half as many, with other random shifts. That changes the given tables of Seebeck coefficients and conductivities by 1% or less, with a coefficient's size taken as at least 86 μV/K and at most 500.", "The undoped crystal's own electrons and holes change the coefficient by 10 μV/K or more up to 10¹⁸ per cm³ at 900 K, and the second set's often at heavier doping and lower temperature too. Those values hang on the gap, and on giving electrons and holes the same relaxation time.", "The undoped values hang on the gap, and the coefficient above all on the assumption that electrons and holes have the same relaxation time. At 600 K they hold only for a perfect crystal, since a real one's defects can outnumber so few carriers. At 300 K so few carriers cross the gap that they aren't given.", "The remaining notes are on the crystal's structure and ground state.", "The crystal's relaxation moved far from the starting structure.", "At its size, the gap in r²SCAN+rVV10 is typically 20 to 40% too narrow, by our tests, and can be under half the real one."]}, "run_times": {"this_property": ["r²SCAN single point (18 atoms, 24 k-points): 30 s on 4 vCPUs (AMD EPYC).", "r²SCAN single point (18 atoms, 96 k-points): 18 s on 16 vCPUs (AMD EPYC).", "r²SCAN single point with band energies, 3 runs (18 atoms, 24 k-points): from 14 s (bands at 23 k-points) to 23 s (bands at 67 k-points) on 16 vCPUs (AMD EPYC), summing to 56 s.", "r²SCAN single point with band energies (18 atoms, 24 k-points, bands at 15 k-points): 46 s on 4 vCPUs (AMD EPYC).", "r²SCAN+SOC single point with band energies, 8 runs (18 atoms, 24 k-points): from 18 s (bands at 6 k-points) to 1.8 min (bands at 91 k-points) on 16 vCPUs (AMD EPYC), summing to 9.5 min.", "Gaussian-process model of a hybrid's correction to the bands, 3 runs: 3 to 4 s each on 4 vCPUs (Intel Xeon), summing to 11 s.", "HSE06+SOC single point with band energies, 3 runs (18 atoms, 12 k-points, light settings): from 2.5 min (bands at 9 k-points) to 3.3 min (bands at 12 k-points) on 32 vCPUs (AMD EPYC), summing to 8.9 min.", "r²SCAN+SOC single point with band energies, 8 runs (18 atoms, 24 k-points): from 96 s (bands at 89 k-points) to 2.5 min (bands at 90 k-points) on 16 vCPUs (Intel Xeon), summing to 17 min.", "BoltzTraP2, band interpolation and Boltzmann transport, 2 runs (18 atoms, 18 bands): 14 s (952 irreducible k-points) and 19 s (1,153 irreducible k-points) on 4 vCPUs (AMD EPYC).", "BoltzTraP2, band interpolation and search for valleys (18 atoms, 18 bands, 441 irreducible k-points): 5 s on 4 vCPUs (AMD EPYC).", "Together these used 12 vCPU-hours."]}}